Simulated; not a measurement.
{"series": "Core-level shifts of the host's atoms around a guest on a site of Zr next to Cl on a site of O in monoclinic ZrO₂", "what_changes": "the guest and the charge, and with them at times the shape or the kind of site", "about": "These values are gathered from the members' own records, and the series may have further members that aren't given here. A pair of members is compared in the methods that have both. The methods disagree on it if two put it in opposite orders, each by more than any stated margin, and it's otherwise too close to tell if one is within that margin. Signs are counted likewise. A percentage is null where the mean size is within the margin. Agreement between methods doesn't show that they're right.", "quantities": [{"quantity": "the Zr 3d shift of the defect's own Zr, or else of the one whose bonds it changes most, or if our count of bonds finds none, of the one within 5.5 Å that has the largest initial-state shift, against its own site in the perfect crystal (or, if it's on none, the mean of the sites), in eV", "methods_and_checks": ["Each is a ΔSCF shift in VASP, with a whole core hole, on r²SCAN's structure in a cell of 144 sites, and is positive for a higher binding energy. A small v is a vacancy. This method missed its lab check: r²SCAN's shifts of hosts' atoms were a mean 56% off those measured for the same bonds at surfaces, at interfaces and in films, mostly too large at charged defects and too small at neutral ones, and its shifts of guests were 89% off. That of Si–H in silicon had the wrong sign, and no metal's line was checked."], "members": [{"member": "Al_Zr–Cl_O(0)", "note": "The Zr is on or near a site of its own, 2.5 Å from the nearest part of the defect, and has 6 O at 2.05 to 2.24 Å and 1 Cl at 2.50 Å. The site of O that holds Cl is of kind 2 of 2, which has 3 Zr at 2.05 to 2.16 Å in the perfect crystal.", "r²SCAN": 0.05, "HSE06": 0.05, "PBEsol": 0.03}, {"member": "Ca_Zr–Cl_O(-1)", "note": "The Zr is on or near a site of its own, 2.5 Å from the nearest part of the defect, and has 6 O at 2.07 to 2.21 Å and 1 Cl at 2.46 Å. The site of O that holds Cl is of kind 2 of 2, which has 3 Zr at 2.05 to 2.16 Å in the perfect crystal.", "r²SCAN": -0.22, "HSE06": -0.23, "PBEsol": -0.23}], "agreement": {"margin": 0.1, "all methods": {"on_each_member's_sign": {"agree": 1, "disagree": 0, "too_close_to_tell": 1}, "on_each_pair's_order": {"agree": 1, "disagree": 0}}, "HSE06 against r²SCAN": {"on_each_member's_sign": {"agree": 1, "disagree": 0, "too_close_to_tell": 1}, "on_each_pair's_order": {"agree": 1, "disagree": 0}, "mean_difference": -0.005, "mean_absolute_difference_as_percent_of_the_mean_size": 3.7, "mean_absolute_difference_in_changes_between_members_as_percent_of_their_mean_size": 3.7}, "PBEsol against r²SCAN": {"on_each_member's_sign": {"agree": 1, "disagree": 0, "too_close_to_tell": 1}, "on_each_pair's_order": {"agree": 1, "disagree": 0}, "mean_difference": -0.015, "mean_absolute_difference_as_percent_of_the_mean_size": 11.1, "mean_absolute_difference_in_changes_between_members_as_percent_of_their_mean_size": 3.7}}}]}